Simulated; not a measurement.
{"property": "how strain changes a point defect's energies", "host": "θ-Al2O3", "formula": "Al2O3", "defect": "Si on a site of Al", "symbol": "Si_Al", "method": "Plane-wave PAW DFT, in a supercell of 190 sites with one k-point away from Γ, Gaussian smearing of 0.01 eV and no symmetry, at 0 K and without vibrations, dispersion or spin–orbit coupling. Each charge starts from its own lowest site, structure and spin, which a search of many sites, rebonded shapes and random moves had found in r²SCAN and HSE06, without strain and with an older build. HSE06 relaxed the atoms to 0.005 eV/Å without strain, and to 0.01 at each strain of the series. DD-r²SCAN and r²SCAN each moved the atoms again, without strain. Each method has its own lattice and elastic constants, and its cutoff's middle is 510 eV in HSE06, 570 eV in DD-r²SCAN and 570 eV in r²SCAN. DD-r²SCAN is a dielectric-dependent global hybrid on r²SCAN, whose 33.2% of exact exchange is the inverse of r²SCAN's optical permittivity. Each relaxed cell was searched for lower electronic states. A strained one starts from the unstrained structure and magnetic order, so another form may come lower under strain. Dipoles come from the stress less the perfect supercell's, averaged over the defect's own symmetry. Charged formation energies have Kumagai and Oba's correction, with r²SCAN's static permittivity and its slope in the strain. Their dipoles take the band edge's own slope, in place of the program's estimated offset.", "known_error": "Against measurements, and as a share of their mean size, HSE06 missed the volumes of 12 dopants in Si, Ge, GaAs and diamond by 20% on average, the pressure shifts of 16 levels in Si, Ge, GaAs and InP by 19%, and the traceless dipoles of 6 defects in Si and diamond by 26%, with every clear sign right. Most of those levels' shifts are largely the band's own. No other host was checked, and so no oxide or nitride.", "definitions": "Strain and stress are positive in tension. The conventional cell's a lies along x and its b in the plane of x and y, and tensors are listed as xx, yy, zz, yz, xz and xy. The elastic dipole is minus the formation energy's slope in the strain, with the atoms' chemical potentials fixed. The relaxation volume is that energy's slope in the pressure, where 1 Å³ is 6.24 meV/GPa. It's the crystal's change of volume at a fixed number of sites. An atom's listed neighbours are only its nearest, and may leave out bonds that are over about a tenth longer. A charged defect's values depend on where its electrons go, and have the Fermi level tied to the valence band's top unless they name the conduction band. Where a strain splits either edge, dipoles and slopes take its mean, while the series takes the highest valence state and the lowest conduction one. Under biaxial strain the crystal is a film on the named plane with a free face, and under uniaxial stress a bar along the named direction with free sides, both by linear elasticity. The values hold only for the printed form and its copies under the host's symmetry. Any form on an unlike site or along an unlike bond wasn't strained, though it can lie close in energy and have slopes of the other sign.", "notes": [], "host_crystal": {"space_group": "C2/m", "a_b_c_Å": {"HSE06": [11.802, 2.908, 5.615], "DD-r²SCAN": [11.706, 2.886, 5.578], "r²SCAN": [11.809, 2.91, 5.621]}, "β_in_HSE06_degrees": 104.1, "volume_per_atom_Å3": {"HSE06": 9.35, "DD-r²SCAN": 9.14, "r²SCAN": 9.37}, "bulk_modulus_GPa": {"HSE06": 203, "DD-r²SCAN": 219, "r²SCAN": 203}, "elastic_constants_in_HSE06_GPa": {"C11": 295, "C12": 123, "C13": 148, "C15": -30, "C22": 427, "C23": 72, "C25": 16, "C33": 443, "C35": 16, "C44": 81, "C46": 23, "C55": 112, "C66": 132}, "band_gap_eV": {"HSE06": 6.6, "DD-r²SCAN": 8.9, "r²SCAN": 5.57}, "gap_under_pressure_meV_per_GPa": {"HSE06": 45.4, "DD-r²SCAN": 45.2, "r²SCAN": 44.9}, "dipole_to_add_per_unit_charge_for_the_conduction_band_in_HSE06_eV": [8.7, 9.1, 10.5, 0.0, -1.7, 0.0]}, "states": [{"charge": 1, "net_spin_μB": 0, "structure_in_HSE06": {"point_group_within_0.1_Å": "m", "in_words": "One Si has 4 O at 1.63 to 1.66 Å, and lies on a site of Al, which in the perfect crystal has 4 neighbours at a mean 1.76 Å.", "nearest_atoms_Å": ["Si 0.00 0.00 0.00", "O -0.39 0.00 -1.59", "O 0.87 1.36 0.28", "O 0.87 -1.36 0.27", "O -1.22 0.00 1.13"]}, "Bader_charges_and_volumes_in_HSE06": "Si +3.30 e and 2.8 Å³; the perfect host's Al +2.58 e and 3.3 Å³; the perfect host's O -1.72 e and 13.4 Å³", "elastic_dipole_eV": {"HSE06": [-1.5, -2.4, -3.4, 0.0, 1.9, 0.0], "DD-r²SCAN": [-1.6, -2.4, -3.8, 0.0, 2.0, 0.0], "r²SCAN": [-1.7, -2.4, -3.4, 0.0, 1.8, 0.0]}, "relaxation_volume_Å3": {"HSE06": -1.7, "DD-r²SCAN": -1.7, "r²SCAN": -1.8}, "relaxation_volume_with_the_Fermi_level_at_the_conduction_band_Å3": {"HSE06": 5.5, "DD-r²SCAN": 5.5, "r²SCAN": 5.4}, "slopes_of_the_formation_energy": {"meV_per_%_of_biaxial_strain": {"(0 0 1)": {"HSE06": 18, "DD-r²SCAN": 17, "r²SCAN": 20}}, "meV_per_%_of_strain_under_uniaxial_stress": {"[1 0 0]": {"HSE06": -8, "DD-r²SCAN": -8, "r²SCAN": -6}}}}, {"charge": -1, "net_spin_μB": 0, "structure_in_HSE06": {"point_group_within_0.1_Å": "1", "in_words": "One Si has 4 O at 1.75 to 1.90 Å and 1 Al at 2.31 Å, and lies 0.38 Å from a site of Al, which in the perfect crystal has 4 neighbours at a mean 1.76 Å.", "nearest_atoms_Å": ["Si 0.00 0.00 0.00", "O -0.17 -0.42 -1.69", "O 1.35 1.05 0.41", "O 0.95 -1.55 0.33", "O -1.19 -0.44 1.41", "Al 0.03 2.31 0.05"]}, "Bader_charges_and_volumes_in_HSE06": "Si +1.89 e and 8.4 Å³", "elastic_dipole_eV": {"HSE06": [9.1, -3.5, 8.7, -0.3, -3.2, 0.9], "DD-r²SCAN": [9.1, -3.8, 8.4, -0.2, -3.1, 0.8], "r²SCAN": [9.4, -3.2, 8.9, -0.3, -3.0, 0.8]}, "relaxation_volume_Å3": {"HSE06": 4.0, "DD-r²SCAN": 3.5, "r²SCAN": 4.2}, "relaxation_volume_with_the_Fermi_level_at_the_conduction_band_Å3": {"HSE06": -3.3, "DD-r²SCAN": -3.7, "r²SCAN": -3.0}, "slopes_of_the_formation_energy": {"meV_per_%_of_biaxial_strain": {"(0 0 1)": {"HSE06": -6, "DD-r²SCAN": -4, "r²SCAN": -12}}, "meV_per_%_of_strain_under_uniaxial_stress": {"[1 0 0]": {"HSE06": -62, "DD-r²SCAN": -64, "r²SCAN": -64}}}}], "levels": [{"transition": "(+1/-1)", "above_the_valence_band_eV": {"HSE06": 6.2, "DD-r²SCAN": 7.61, "r²SCAN": 5.37}, "growth_of_its_distance_from_the_valence_band_meV_per_GPa": {"HSE06": 18, "DD-r²SCAN": 16, "r²SCAN": 19}, "growth_of_its_distance_from_the_conduction_band_meV_per_GPa": {"HSE06": 28, "DD-r²SCAN": 29, "r²SCAN": 26}}], "agreement_of_the_methods": "Each of the defect's volumes and slopes has 3 methods. Of the 10 that aren't close to zero, they agree on every sign, and their range is a median 14% of the largest size. They agree on the order of the charges' volumes.", "series_in_HSE06": {"hydrostatic_pressure": {"volume_change_%": [-1.5, 0.0, 1.5], "pressure_GPa": [3.14, 0.0, -2.96], "band_gap_eV": [6.74, 6.601, 6.464], "charge_+1": {"change_in_formation_energy_meV": [-33, 0, 31], "the_same_at_the_conduction_band_meV": [106, 0, -106], "mean_distance_from_Si_to_its_4_nearest_O_Å": [1.64, 1.643, 1.647]}, "charge_-1": {"change_in_formation_energy_meV": [75, 0, -76], "mean_distance_from_Si_to_its_4_nearest_O_Å": [1.801, 1.811, 1.823]}, "(+1/-1)_above_the_valence_band_eV": [6.252, 6.198, 6.144]}, "biaxial_strain_on_(0 0 1)": {"strain_%": [-2.0, -1.0, 0.0, 1.0, 2.0], "stress_GPa": [-8.42, -4.26, 0.0, 4.25, 8.42], "volume_change_per_unit_strain": 1.5, "band_gap_eV": [6.832, 6.719, 6.601, 6.475, 6.341], "rise_of_the_valence_top_beyond_its_mean_slope_meV": [-4, 0, 0, 0, -1], "charge_+1": {"change_in_formation_energy_meV": [-36, -17, 0, 17, 32], "the_same_at_the_conduction_band_meV": [196, 101, 0, -109, -228], "mean_distance_from_Si_to_its_4_nearest_O_Å": [1.637, 1.64, 1.643, 1.647, 1.65]}, "charge_-1": {"change_in_formation_energy_meV": [4, 2, 0, -10, -30], "mean_distance_from_Si_to_its_4_nearest_O_Å": [1.8, 1.805, 1.811, 1.817, 1.823]}, "(+1/-1)_above_the_valence_band_eV": [6.218, 6.207, 6.198, 6.184, 6.167]}, "uniaxial_stress_along_[1 0 0]": {"strain_%": [-1.0, 0.0, 1.0], "stress_GPa": [-2.06, 0.0, 2.1], "volume_change_per_unit_strain": 0.44, "band_gap_eV": [6.627, 6.601, 6.574], "charge_+1": {"change_in_formation_energy_meV": [7, 0, -9], "the_same_at_the_conduction_band_meV": [34, 0, -36], "mean_distance_from_Si_to_its_4_nearest_O_Å": [1.643, 1.643, 1.644]}, "charge_-1": {"change_in_formation_energy_meV": [61, 0, -62], "mean_distance_from_Si_to_its_4_nearest_O_Å": [1.809, 1.811, 1.813]}, "(+1/-1)_above_the_valence_band_eV": [6.224, 6.198, 6.171]}}, "run_times": ["HSE06 relaxation and search for lower states of the perfect supercell, in the DFT code (190 atoms): 25 s on one H200.", "HSE06 relaxation and search for lower states, in the DFT code, 2 runs (190 atoms): 24 to 28 s each on one H200.", "HSE06 relaxations and searches for lower states under strain of the perfect supercell, in the DFT code, 3 runs (190 atoms): 43 to 73 s each on one H200.", "HSE06 relaxations and searches for lower states under strain, in the DFT code, 2 runs (190 atoms): 178 to 187 s each on one H200.", "DD-r²SCAN relaxation and search for lower states of the perfect supercell, in the DFT code (190 atoms): 34 s on one H200.", "DD-r²SCAN relaxation and search for lower states, in the DFT code, 2 runs (190 atoms): 38 to 41 s each on one H200.", "r²SCAN relaxation and search for lower states of the perfect supercell, in the DFT code (190 atoms): 121 s on 8 vCPUs (AMD EPYC).", "r²SCAN relaxation and search for lower states, in the DFT code, 2 runs (190 atoms): 135 to 184 s each on 8 vCPUs (AMD EPYC)."]}